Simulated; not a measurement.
{"formula": "Cs2Li2SiSe4", "space_group": "P-1", "property": "orbital make-up of the electronic states", "method": {"name": "r²SCAN+rVV10, with Löwdin's projections of the states", "program": "our DFT code", "known_error": "In our tests on 61 crystals, our DFT code and VASP agreed within 0.05 eV on a centre and 1 point on a share nine times in ten, but another choice of orbitals often changes a share by 10 to 60% of itself, and typically moves a centre by 0.1 eV, or by 0.3 for an early metal's d and 0.7 for a metal's p."}, "notes": ["Our DFT code projects the states on free atoms' orbitals, made orthogonal by Löwdin's method, and our own script averages over energy, so counts and shares are approximate.", "A shell's centre is the mean energy of the middle 80% of its filled states, over all its element's atoms, and its marks are the means around their 10% and 90% points. Its count includes its share of the bonds, so a formally empty shell has one too.", "Energies are from the valence-band top, and states are counted down to −17 eV. A shell may have gaps between its marks, so its centre is a mean and needn't be a level. Weight in a distant band can pull a mark far out, and the centre too.", "The shares of the highest filled and the lowest empty state are means over any states that are degenerate with them. Those within 0.3 eV can differ, since a flatter band nearby can outweigh that state.", "The empty d shell of Cs isn't projected on, so the other atoms' shares take in part of that weight.", "These states are calculated without spin–orbit coupling, which would split Cs 5p and Se 4p.", "The remaining notes are on the crystal's structure and ground state.", "The gap in r²SCAN+rVV10 is typically 20 to 30% too narrow, by our tests."], "caution": "Some of these results are doubtful; see the notes after them.", "structure": {"cell": {"a": 7.068, "b": 7.084, "c": 10.889, "alpha": 75.33, "beta": 87.55, "gamma": 86.86}, "sites": [["Cs", "2i", 0.15, 0.4791, 0.2715], ["Cs", "2i", 0.2965, 0.2334, 0.9386], ["Li", "2i", 0.1916, 0.9287, 0.458], ["Li", "2i", 0.4425, 0.2742, 0.5852], ["Si", "2i", 0.3208, 0.8611, 0.733], ["Se", "2i", 0.131, 0.1199, 0.6226], ["Se", "2i", 0.1987, 0.7344, 0.9269], ["Se", "2i", 0.3447, 0.6301, 0.6152], ["Se", "2i", 0.3927, 0.0091, 0.2584]], "relaxed_in": "r²SCAN+rVV10", "starting_structure": "a guess, made by putting other elements into another crystal's structure, and relaxing or resizing it with learned potentials"}, "values": {"filled_shells": {"Cs 5p": {"electrons_per_atom": 6.0, "centre_eV": -7.93, "lower_mark_eV": -8.3, "upper_mark_eV": -7.6}, "Si 3p": {"electrons_per_atom": 2.3, "centre_eV": null, "lower_mark_eV": null, "upper_mark_eV": -2.8}, "Se 4p": {"electrons_per_atom": 5.0, "centre_eV": -1.52, "lower_mark_eV": -4.1, "upper_mark_eV": -0.3}}, "shares_within_0.3_eV_of_the_valence_band_top_percent": {"Se 4p": 96, "the rest": 4}, "shares_within_0.3_eV_of_the_conduction_band_bottom_percent": {"Se 4p": 31, "Si 3p": 4, "the rest": 65}, "shares_of_the_highest_filled_state_percent": {"Se 4p": 97, "Si 3p": 1, "the rest": 2}, "shares_of_the_lowest_empty_state_percent": {"Se 4p": 25, "Si 3p": 3, "the rest": 72}}, "ground_state": {"method": "r²SCAN+rVV10", "program": "our DFT code", "energy_above_hull_meV_per_atom": 0, "magnetic_order": "none"}, "notes_on_the_results": {"notes": ["Part of Si 3p lies far down, among the s bands, which pull its lower mark down to −12.0 eV, and can pull its centre too, which comes out at −5.50 eV, so neither is given as a value.", "The highest energy at which Cs 5p holds most of the states is −7.47 eV, and the next band begins 0.95 eV above that.", "The rest of the states lies in shells that aren't named, such as most elements' outer s, or in no orbital, as between the atoms. At the conduction-band bottom it is so large that the named shells are a poor description. Most metals' empty p shells aren't projected on, so their neighbours' counts and shares take in part of that weight."]}, "run_times": {"this_property": ["Our DFT code, r²SCAN+rVV10 single point with density of states (18 atoms, 48 k-points, 384-point k-mesh for the density of states): 2.6 min on 16 vCPUs (Intel Xeon)."]}}